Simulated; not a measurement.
{"series": "Pairs of Y on a site of Zr with a defect on a site of Zr in monoclinic ZrO2, at the charge -2", "what_changes": "the partner", "about": "These values are gathered from the members' own records, and the series may have further members that aren't given here. A pair of members is compared in the methods that have both. The methods disagree on it if two put it in opposite orders, each by more than any stated margin, and it's otherwise too close to tell if one is within that margin. Signs are counted likewise. A percentage is null where the mean size is within the margin. Agreement between methods doesn't show that they're right.", "quantities": [{"quantity": "the relaxation volume with the Fermi level tied to the valence band's edge, in Å³", "methods_and_checks": ["Plane-wave PAW DFT, from supercells' stresses, with each method on its own lattice. Against measurements, and as a share of their mean size, HSE06 missed the volumes of 12 dopants in Si, Ge, GaAs and diamond by 20% on average, the pressure shifts of 16 levels in Si, Ge, GaAs and InP by 19%, and the traceless dipoles of 6 defects in Si and diamond by 26%, with every clear sign right. Most of those levels' shifts are largely the band's own. No other host was checked, and so no oxide or nitride."], "members": [{"member": "La on a site of Zr", "note": "In the search this pair lay above its separated parts at every Fermi level, so it isn't bound, and would last only while they can't move.", "HSE06": 20.7, "DD-r²SCAN": 21.8, "r²SCAN": 21.7}, {"member": "Ti on a site of Zr", "note": "In the search this pair lay above its separated parts at every Fermi level, so it isn't bound, and would last only while they can't move.", "HSE06": 4.6, "DD-r²SCAN": 6.7, "r²SCAN": 6.2}, {"member": "Y on a site of Zr", "note": "In the search this pair lay above its separated parts at every Fermi level, so it isn't bound, and would last only while they can't move.", "HSE06": 13.4, "DD-r²SCAN": 15.1, "r²SCAN": 15.0}], "agreement": {"margin": 0.7, "all methods": {"on_each_member's_sign": {"agree": 3, "disagree": 0}, "on_each_pair's_order": {"agree": 3, "disagree": 0}}, "DD-r²SCAN against HSE06": {"on_each_member's_sign": {"agree": 3, "disagree": 0}, "on_each_pair's_order": {"agree": 3, "disagree": 0}, "mean_difference": 1.63, "mean_absolute_difference_as_percent_of_the_mean_size": 12.7, "mean_absolute_difference_in_changes_between_members_as_percent_of_their_mean_size": 6.2}, "r²SCAN against HSE06": {"on_each_member's_sign": {"agree": 3, "disagree": 0}, "on_each_pair's_order": {"agree": 3, "disagree": 0}, "mean_difference": 1.4, "mean_absolute_difference_as_percent_of_the_mean_size": 10.9, "mean_absolute_difference_in_changes_between_members_as_percent_of_their_mean_size": 3.7}}}]}